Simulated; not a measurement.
{"reaction": "PtF6 + SiHCl → Pt(SiHClF)F5", "what": "Insertion in the gas: SiHCl inserts into the Pt–F bond.", "about": "One reaction of two uncharged molecules in the gas. The first is a precursor for atomic layer or chemical vapour deposition, a fragment of one or the product of its earlier exchanges, and the other a co-reactant, etchant, by-product or radical that it may meet. Such reactions run where doses overlap, and are only analogues of those on a surface. The reaction was listed by rule, so the same pair may react faster in another way, and its molecules may never have been made. Each is taken as a monomer, though some, such as BH3 and many of Al's, dimerise. Formulas show which atoms are joined, and no multiple bonds.", "method": {"program": "PySCF 2.15.1, in Gaussian basis sets with density fitting. Elements beyond Kr have scalar-relativistic core potentials, and lighter ones no relativity.", "search": "The learned potential OrbMol-v2 searched each molecule's shapes, conformers and spins. It sought the path from random guesses with the bonds half made, and by drawing the free molecules together, and followed each saddle down on both sides. Isomers of one complex are taken to interconvert freely.", "structures": "The lowest few forms of each molecule and the lowest path's saddles were relaxed in ωB97X-D3(BJ), in def2-TZVP with def2-SVP on C and H. So were that path's intermediates, and the reactants' complex and the deepest one where the potential binds them by over 34 kJ/mol, in one whole spin. That functional also gave the harmonic vibrations (by finite differences), the dipoles, the Mayer bond orders and the Hirshfeld charges, whose free atoms are spherical, spin-restricted Hartree–Fock ones."}, "no_result": "No minimum was found in which Pt(SiHClF)F5 stays as it's written. In ωB97X-D3(BJ) the lowest of its 9 starts relaxed to a form in which a new F–Si bond has formed. So no path was sought.", "run_times": ["search over shapes, conformers and spins, with the learned potential OrbMol-v2, 3 runs (3 to 10 atoms): 14 to 65 s each on 4 vCPUs (AMD EPYC, Intel Xeon).", "ωB97X-D3(BJ) relaxations and vibrations, and single points in four functionals, in PySCF, 2 runs (7 to 10 atoms): 4,288 to 9,672 s each on 16 vCPUs (AMD EPYC).", "ωB97X-D3(BJ) relaxations and vibrations, and single points in four functionals, in PySCF (3 atoms): 33 s on 4 vCPUs (AMD EPYC)."]}